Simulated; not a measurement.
{"series": "Adsorption of iPrOH on layered materials", "what_changes": "the material", "about": "These values are gathered from the members' own records, and the series may have further members that aren't given here. A pair of members is compared in the methods that have both. The methods disagree on it if two put it in opposite orders, each by more than any stated margin, and it's otherwise too close to tell if one is within that margin. Signs are counted likewise. A percentage is null where the mean size is within the margin. Agreement between methods doesn't show that they're right.", "quantities": [{"quantity": "adsorption energy, in eV", "methods_and_checks": ["Plane-wave PAW DFT, with one adsorbate in a periodic slab's cell. A learned potential proposed the poses, r²SCAN+rVV10 relaxed the best, and the other functionals took its lowest structure, which they relaxed again on metals and left as it was elsewhere, so another form may be lower in them. Each value is for the lowest structure found in which the adsorbate stays whole, counted from the clean slab and the free adsorbate, and is negative for binding. A member that reacted in every start, or in effect in its lowest structure, is missing. Reactions weren't searched for and no barrier was calculated, so a member with no remark on a lower product may be only metastable too. Members can also differ in their cell, as each one's coverage shows, and unlike surfaces in their slab's thickness and in how fully they're ended."], "members": [{"member": "a free sheet of graphene", "note": "0.8 per nm²; no bond to the surface", "r²SCAN+rVV10": -0.32, "rev-vdW-DF2": -0.3, "RPBE-D3": -0.28}, {"member": "a free monolayer of h-BN", "note": "0.7 per nm²; no bond to the surface; its class is unchecked against measurements", "r²SCAN+rVV10": -0.31, "rev-vdW-DF2": -0.29, "RPBE-D3": -0.27, "HSE06-D3": -0.3, "ωB97M-V": -0.35}, {"member": "a free monolayer of MoS₂", "note": "0.7 per nm²; no bond to the surface; its class is unchecked against measurements", "r²SCAN+rVV10": -0.33, "rev-vdW-DF2": -0.32, "RPBE-D3": -0.35, "HSE06-D3": -0.41, "ωB97M-V": -0.38}, {"member": "a free monolayer of WS₂", "note": "0.7 per nm²; no bond to the surface; its class is unchecked against measurements", "r²SCAN+rVV10": -0.33, "rev-vdW-DF2": -0.31, "RPBE-D3": -0.36, "HSE06-D3": -0.43, "ωB97M-V": -0.38}, {"member": "a free monolayer of WSe₂", "note": "0.7 per nm²; no bond to the surface; its class is unchecked against measurements", "r²SCAN+rVV10": -0.34, "rev-vdW-DF2": -0.3, "RPBE-D3": -0.37, "HSE06-D3": -0.45, "ωB97M-V": -0.39}], "agreement": {"margin": 0.05, "all methods": {"on_each_member's_sign": {"agree": 5, "disagree": 0}, "on_each_pair's_order": {"agree": 0, "disagree": 0, "too_close_to_tell": 10}}, "rev-vdW-DF2 against r²SCAN+rVV10": {"on_each_member's_sign": {"agree": 5, "disagree": 0}, "on_each_pair's_order": {"agree": 0, "disagree": 0, "too_close_to_tell": 10}, "mean_difference": 0.022, "mean_absolute_difference_as_percent_of_the_mean_size": 6.7, "mean_absolute_difference_in_changes_between_members_as_percent_of_their_mean_size": null}, "RPBE-D3 against r²SCAN+rVV10": {"on_each_member's_sign": {"agree": 5, "disagree": 0}, "on_each_pair's_order": {"agree": 0, "disagree": 0, "too_close_to_tell": 10}, "mean_difference": 0.0, "mean_absolute_difference_as_percent_of_the_mean_size": 9.8, "mean_absolute_difference_in_changes_between_members_as_percent_of_their_mean_size": null}, "HSE06-D3 against r²SCAN+rVV10": {"on_each_member's_sign": {"agree": 4, "disagree": 0}, "on_each_pair's_order": {"agree": 0, "disagree": 0, "too_close_to_tell": 6}, "mean_difference": -0.07, "mean_absolute_difference_as_percent_of_the_mean_size": 22.9, "mean_absolute_difference_in_changes_between_members_as_percent_of_their_mean_size": null}, "ωB97M-V against r²SCAN+rVV10": {"on_each_member's_sign": {"agree": 4, "disagree": 0}, "on_each_pair's_order": {"agree": 0, "disagree": 0, "too_close_to_tell": 6}, "mean_difference": -0.0475, "mean_absolute_difference_as_percent_of_the_mean_size": 14.5, "mean_absolute_difference_in_changes_between_members_as_percent_of_their_mean_size": null}}}]}